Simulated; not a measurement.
{"formula": "Fr2Zn2S3", "space_group": "C2/m", "property": "effective masses", "method": {"name": "r²SCAN+rVV10 without spin–orbit coupling or phonons, as the bare bands' conductivity masses, averaged over each edge's carriers at 300 K", "program": "The DFT code and BoltzTraP2 26.3.1", "known_error": "In our tests against HSE06 with spin–orbit coupling, r²SCAN's mean masses were 8% off for the electrons of 12 semiconductors and 13% off for the holes of nine, which were mostly too light."}, "notes": ["A carrier's mass is the harmonic mean over directions.", "The distance to the next band is the least at one k-point, among the states within 0.1 eV of the edge.", "Spin–orbit coupling on its heavy atoms can change the masses markedly.", "Values are capped at 50 mₑ. A heavier mass is only rough, and the interpolation's noise can make it far too light.", "Coordinates of k are in the reciprocal axes of the conventional cell.", "The remaining notes are on the crystal's structure and ground state.", "Nearly all the compounds of Fr from which the hull is built are copies of like elements' compounds, so a missing competing phase is likelier than usual.", "The gap in r²SCAN+rVV10 is typically 20 to 30% too narrow, by our tests."], "values": {"electron_mass_mₑ": 0.24, "electron_masses_by_direction_mₑ": {"at 14° from a": 0.21, "along b": 0.22, "at 14° from the normal to the ab plane": 0.34}, "electron_density_of_states_mass_mₑ": 0.24, "effective_density_of_conduction_states_at_300_K_per_cm3": 3e+18, "conduction_bottom_at": "Γ", "distance_to_the_next_conduction_band_eV": 0.97, "hole_mass_mₑ": 1.7, "hole_masses_by_direction_mₑ": {"along b": 0.62, "at 13° from the normal to the ab plane": 6.0, "at 13° from a": "over 50"}, "hole_density_of_states_mass_mₑ": 4.4, "effective_density_of_valence_states_at_300_K_per_cm3": 2.4e+20, "valence_top_at": "zone-boundary point k = (1, 0, −0.5)", "distance_to_the_next_valence_band_eV": 0.38}, "structure": {"cell": {"a": 13.196, "b": 4.03, "c": 8.765, "beta": 123.63}, "sites": [["Fr", "4i", 0.4235, 0, 0.6437], ["Zn", "4i", 0.1917, 0, 0.0622], ["S", "2a", 0, 0, 0], ["S", "4i", 0.1966, 0, 0.7893]], "relaxed_in": "r²SCAN+rVV10", "starting_structure": "a guess, made by putting other elements into a known structure and scaling its cell"}, "ground_state": {"method": "r²SCAN+rVV10", "program": "dft", "energy_above_hull_meV_per_atom": 53, "magnetic_order": "none"}, "notes_on_the_results": {"notes": ["The valence band comes within 0.02 eV of its top at Γ too.", "Holes, whose edge lies at the zone-boundary point k = (1, 0, −0.5): 0.62 mₑ along b, 6.01 at 13° from the normal to the ab plane and 160 at 13° from a, with a harmonic mean of 1.67. Their band comes within 0.02 eV of that edge at Γ, where the gap counts as direct. Their density-of-states mass, with all bands and valleys, is 4.45 mₑ. At the edge's own wavevector, the next band lies 0.61 eV lower. Among the states within 0.1 eV of the edge, that vertical distance falls to about 0.38 eV."]}, "run_times": {"this_property": ["r²SCAN+rVV10 single point with band energies (7 atoms, 48 k-points, bands at 85 k-points): 44 s on 4 vCPUs (Intel Xeon).", "r²SCAN+rVV10 single point with band energies, 4 runs (7 atoms, 48 k-points): from 12 s (bands at 255 k-points) to 21 s (bands at 320 k-points) on 16 vCPUs (Intel Xeon), summing to 61 s.", "BoltzTraP2, band interpolation and Boltzmann transport (7 atoms, 3 bands, 533 irreducible k-points): 9 s on 4 vCPUs (AMD EPYC).", "Together these used 20 vCPU-minutes."]}}